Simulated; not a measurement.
{"formula": "LaMn2GeC", "space_group": "Cmcm", "property": "plasma frequency and Fermi velocity", "method": {"name": "r²SCAN", "program": "The DFT code and BoltzTraP2 26.3.1", "known_error": "In our tests on 28 metals, its plasma frequencies missed the measured ones by 13% in the median and were mostly too high, most of all in the magnets Fe and FeSn, at 1.7 and 2.6 times the measured."}, "notes": ["BoltzTraP2 interpolated the bands from 551 irreducible k-points. The sums over the Fermi surface are at 300 K, without spin–orbit coupling. The plasma frequency is Drude's, unscreened. All electrons are taken to have one mean free path λ, which isn't calculated. Correlations that make electrons heavier are left out.", "These are the figures of the magnetic order that is given, and can change much with that order.", "The remaining notes are on the crystal's structure and ground state.", "r²SCAN can give a metal moments that are too large, or that the real one lacks, and can choose the wrong order."], "structure": {"cell": {"a": 3.897, "b": 11.485, "c": 7.539}, "sites": [["La", "4c", 0, 0.4561, 0.25], ["Mn", "8f", 0, 0.1639, 0.0542], ["Ge", "4c", 0, 0.7327, 0.25], ["C", "4a", 0, 0, 0]], "relaxed_in": "r²SCAN", "starting_structure": "a guess, made by putting other elements into a structure that a learned potential had relaxed, and scaling its cell"}, "values": {"plasma_frequency_eV": 2.15, "rms_fermi_velocity_1e5_m_per_s": 2.48, "resistivity_times_mean_free_path_1e-16_ohm_m2": 29.2, "lowest_plasma_frequency_eV": 0.76, "highest_plasma_frequency_eV": 2.59, "resistivity_times_mean_free_path_along_best_axis_1e-16_ohm_m2": 19.1, "resistivity_times_mean_free_path_along_worst_axis_1e-16_ohm_m2": 177}, "ground_state": {"method": "r²SCAN", "program": "dft", "energy_above_hull_meV_per_atom": 59, "magnetic_order": "antiferromagnetic"}, "notes_on_the_results": {"notes": ["The plasma frequency is 2.59 eV along c, 2.56 along a and 0.76 along b, with a root mean square of 2.15. On their own k-mesh, these sums have 0.49 states per eV and atom at the Fermi level.", "The resistivity times λ is 19.1 × 10⁻¹⁶ Ω m² along c, 22.4 along a and 177 along b, with a harmonic mean of 29.2."]}, "run_times": {"this_property": ["r²SCAN single point with band energies, 5 runs (10 atoms, 540 k-points, spin-polarised): from 26 s (bands at 88 k-points) to 72 s (bands at 320 k-points) on 16 vCPUs (AMD EPYC), summing to 4.6 min.", "BoltzTraP2, band interpolation and Boltzmann transport, 3 runs (10 atoms, 10 bands): from 3 s (88 irreducible k-points) to 5 s (551 irreducible k-points) on 4 vCPUs (AMD EPYC), summing to 11 s.", "Together these used 75 vCPU-minutes."]}}